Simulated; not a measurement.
{"material": "Pnma SrRuO₃(100) on Pnma LaCrO₃(100)", "family": "metals on semiconductors and insulators", "design": {"substrate": "LaCrO3", "film": "SrRuO3", "fit": 1}, "method": "One abrupt interface between two stoichiometric slabs in vacuum, at 0 K, with the film strained to the substrate. Indices are on the axes of each space group's standard setting. Each crystal was relaxed beforehand in r²SCAN+rVV10 in VASP. The learned potential PET-MAD ranked its faces and endings, and with D3 chose the arrangement, and but for magnetic metals and some other magnets set the film's thinning and inner displacements and each slab's far face, which DFT holds as they are. r²SCAN+rVV10 in our DFT code (PAW, 480 eV, dipole correction) relaxed up to 6 Å on each side of the interface, and the same atoms of each slab alone, for up to three pairs of endings. The values are those of the pair with the highest work of separation less the cost of its two cuts, which is the potential's less what the bare slabs gain in DFT. Band edges are those of the unstrained bulk crystals in HSE06, plus any spin–orbit shift from r²SCAN in VASP, lined up by the atoms' potentials in each slab's middle, and followed to the interface along any field there.", "check_against_measurements": {"summary": "The barriers were compared with published measurements on 249 pairs, whatever face was measured and with a pair's two barriers related by its measured gap, and were 0.45 eV off for electrons and 0.53 for holes (root mean square), with the largest misses on wide gaps. Their differences between two substrates under one metal beat predicting none, though for electrons only narrowly without the gaps of over 5 eV, but those between two metals on one substrate didn't: they were 0.44 eV off against 0.38, though 70% of those measured at 0.2 eV or more had the right sign. The works were compared with those of 62 pairs, mostly from liquid drops on ceramics or glass and then raised by 28% (the median by which the solid metals' calculated surface energies exceed their liquids' measured surface tensions), and were 0.76 J/m² too high on average, most of all on nitrides, SiC and diamond, and their differences were worse than predicting none (1.04 against 0.54 J/m²). The dipole is unchecked. Where two metals' barriers were calculated to differ by 0.65 eV or more, the measured difference was typically a third of that, so a ranking of metals is the calculation's, and may not hold in real contacts. The 25 electron barriers that were calculated at 0.6 eV or less, with 1.5 eV or more for holes, were 0.5 eV too low on average. About a fifth of the library was added after this comparison: most of its magnets, ordered alloys and semimetals, every crystal of over 24 atoms, and those with Pr, Nd or a noble gas. Eleven electron barriers with those metals, seven of them Cr's, were then 0.77 eV off, or 0.43 without Cr on BN, which was 2.2 eV too low. Three more were stopped unfinished.", "properties": {"electron barrier": {"bar": "missed, with an error in a change of substrate of 0.63 eV, against a bar of 0.40 and 1.31 for predicting no change", "least_change_taken_as_resolved": "0.65 eV"}, "hole barrier": {"bar": "missed, with an error in a change of substrate of 0.80 eV, against a bar of 0.40 and 1.71 for predicting no change", "least_change_taken_as_resolved": "0.8 eV"}}, "failed": {"a barrier's change between two metals on one substrate": "an error of 0.44 eV, against a bar of 0.40 and 0.38 for predicting no change", "work of separation": "an error in a change of 1.04 J/m², against a bar of 0.45 and 0.54 for predicting no change"}}, "known_limit": "Against measurements of liquid metals on crystals with a gap, this method's works of separation did worse than predicting no change. They are those of ideal, clean faces, and can be many times the measured ones, above all on diamond, SiC and nitrides.", "warnings": ["HSE06 can miss a magnet's gap by over 1 eV. It makes those of iron(III)'s and chromium(III)'s oxides too wide, and those of manganese(II)'s compounds too narrow.", "Only one relative direction of the two magnets' spins was tried.", "Nothing tests how far the two crystals would react in time, or whether this interface could be grown. Other faces, endings or oxygen contents can give very different values."], "caution": "Some of these results are doubtful; see the notes after them.", "substrate": {"formula": "LaCrO3", "space_group": "Pnma", "lattice_lengths_A": [5.47, 7.74, 5.513], "face": "(100)", "cells_in_the_ending": 1, "outer_planes_before_relaxing": "O₂, La₂Cr₂O₂ at 1.5 Å, O₄ at 2.9 Å (the cut goes through a plane of O₄, and leaves it partly filled, with O₂)", "on_the_relaxed_bare_face": "each element's outermost atom lies at a depth of 0.0 Å for O, 1.0 Å for La and 1.0 Å for Cr", "space_group_note": "The group is that without the spins. The cell was relaxed in a magnetic order of lower symmetry.", "hse06_gap_eV": 4.41, "r2scan_rvv10_gap_without_spin_orbit_coupling_eV": 2.45, "spin_orbit_coupling_included": false, "bare_ionisation_energy_eV": 6.46, "bare_electron_affinity_eV": 2.05}, "film": {"formula": "SrRuO3", "space_group": "Pnma", "lattice_lengths_A": [5.531, 7.848, 5.568], "face": "(100)", "cells_in_the_ending": 1, "outer_planes_before_relaxing": "O, O at 0.3 Å, Sr₂Ru₂O₂ at 1.5 Å, O₂ at 2.8 Å (the cut goes through a plane of O₂, and leaves it partly filled, with O)", "on_the_relaxed_bare_face": "each element's outermost atom lies at a depth of 0.0 Å for O, 1.1 Å for Ru and 1.1 Å for Sr", "note": "The lattice lengths are the unstrained crystal's, and the bare levels the strained film's.", "bare_work_function_eV": 5.08}, "fit": "1 cell of SrRuO₃(100) on 1 of LaCrO₃(100), with [001] along [001], in 42.7 Å² and 120 atoms; the film is strained by −1.0% and −1.4% in the plane and +1.3% along its normal", "values": {"electron_barrier_eV": 2.7, "hole_barrier_eV": 1.71, "work_of_separation_J_per_m2": 3.53, "shortest_distance_across_A": 1.97, "interface_dipole_eV": 0.33}, "standard_errors": {"work_of_separation_J_per_m2": 0.07, "electron_barrier_eV": 0.05, "hole_barrier_eV": 0.05, "interface_dipole_eV": 0.05, "shortest_distance_across_A": 0.01}, "definitions": {"electron_barrier_eV": "The substrate's conduction edge less the Fermi level.", "hole_barrier_eV": "The Fermi level less the substrate's valence edge.", "work_of_separation_J_per_m2": "The energy to part the interface into two relaxed slabs, with the film still strained.", "shortest_distance_across_A": "The shortest distance between an atom of the substrate and one of the film.", "interface_dipole_eV": "How far joining raises the film's levels against the substrate's, from where a common vacuum level puts them.", "standard_errors": "Rough allowances for tied endings, a field in a slab, charge in r²SCAN's bands or a semimetal's gap on the k-mesh. They aren't statistical, and leave out the method's own error."}, "search": ["the learned potential PET-MAD, with D3's dispersion, relaxed 112 placings of 6 pairs of endings, and has a work of separation of 3.79 J/m² for this one", "LaCrO₃ ends, before relaxing and in one cell of its face, in O₂, La₂Cr₂O₂ at 1.5 Å, O₄ at 2.9 Å (the cut goes through a plane of O₄, and leaves it partly filled, with O₂)", "SrRuO₃ ends, before relaxing and in one cell of its face, in O, O at 0.3 Å, Sr₂Ru₂O₂ at 1.5 Å, O₂ at 2.8 Å (the cut goes through a plane of O₂, and leaves it partly filled, with O)", "the potential has no spin, and was given Ga in place of Cr", "in the search, ferromagnetic SrRuO₃ kept its bulk's structure throughout"], "other_endings": ["in the same DFT with LaCrO₃ ending in O₂, La₂Cr₂O₂ at 1.2 Å, O₄ at 2.6 Å (the cut goes through a plane of O₄, and leaves it partly filled, with O₂) and SrRuO₃ ending in O₂, Sr₂Ru₂O₂ at 1.2 Å, O₂ at 2.4 Å, O₂ at 2.8 Å, which ranks 0.03 J/m² behind: electron barrier 2.60 eV, hole barrier 1.80 eV, dipole +0.44 eV and work of separation 3.40 J/m², with a bare ionisation energy of 6.35 eV for LaCrO₃, a bare work function of 4.98 eV for SrRuO₃ and O–Cr nearest across (its joined cell's furthest atom, of O, moved 0.08 Å)", "in the same DFT with SrRuO₃ ending in O₂, Sr₂Ru₂O₂ at 1.2 Å, O₂ at 2.4 Å, O₂ at 2.8 Å, which ranks 0.06 J/m² behind: electron barrier 2.68 eV, hole barrier 1.73 eV, dipole +0.25 eV and work of separation 3.39 J/m², with a bare work function of 4.98 eV for SrRuO₃ and O–Cr nearest across (its joined cell's furthest atom, of O, moved 2.80 Å; less sure, for a rearranged joined cell)", "another pair of endings ties with the first, in this ranking or in the potential's alone, so its values could have come first"], "bonding": "shortest distance across 1.97 Å (O–Cr, the film's atom first); contacts within 1.17 times their covalent radii and 0.7 Å of both atoms' shortest: O–Cr 4.7 per nm² at 1.97–1.98 Å, Ru–O 4.7 per nm² at 1.99–2.01 Å, O–La 9.4 per nm² at 2.47–2.90 Å, Sr–O 9.4 per nm² at 2.52–2.97 Å", "magnetism": ["bulk LaCrO₃ is antiferromagnetic, with 2.7 µB on Cr, which came lowest from 4 collinear starts in VASP's r²SCAN before it was relaxed, by 28 meV for each magnetic atom; longer and non-collinear orders weren't tried, and the real crystal's may differ", "in our DFT code's spheres, which differ from VASP's, its magnetic atoms nearest the interface have 2.3 µB on Cr, against 2.2 µB on Cr at the bare face; inside the slab they have 2.3 µB on Cr", "LaCrO₃'s cells are counted as magnetic ones, and its slab's moments needn't cancel", "LaCrO₃'s edges leave out spin–orbit coupling", "with spins started as in the bulk, the joined cell has 24.0 µB, and its parts 28.0"], "moments_of_the_structures_atoms_bohr_magnetons": [-0.03, 0.04, -0.0, -0.02, 2.21, -2.21, -0.03, 0.0, -0.0, 0.03, 0.03, -0.0, -0.0, -0.01, -2.28, 2.26, -0.01, -0.0, -0.01, -0.01, 0.0, 0.0, -0.0, 0.0, 2.32, -2.28, 0.0, -0.0, 0.0, 0.0, -0.0, -0.0, 0.0, -0.0, -2.32, 2.32, -0.0, -0.0, 0.0, -0.0, -0.0, 0.0, 0.0, -0.0, 2.31, -2.31, 0.0, 0.0, -0.0, 0.0, 0.0, -0.0, 0.0, 0.0, -2.31, 2.31, 0.0, 0.0, 0.01, -0.0, 0.0, 0.0, 0.0, 0.0, 2.32, -2.27, 0.01, 0.0, 0.06, 0.05, 0.46, 0.35, 0.01, 0.26, 1.8, 1.85, 0.24, 0.01, 0.19, 0.23, 0.24, 0.18, 0.0, 0.2, 1.25, 1.25, 0.2, 0.0, 0.2, 0.17, 0.16, 0.19, 0.0, 0.2, 1.13, 1.14, 0.19, 0.0, 0.15, 0.15, 0.15, 0.15, 0.0, 0.2, 1.09, 1.11, 0.19, 0.0, 0.18, 0.17, 0.18, 0.17, 0.0, 0.19, 1.09, 1.09, 0.16, 0.0, 0.09, 0.04], "structure": {"cell_A": [[5.513, 0.0, 0.0], [0.0, 7.74, 0.0], [0.0, 0.0, 46.08]], "symbols": "O O La O Cr Cr O La O O O O La O Cr Cr O La O O O O La O Cr Cr O La O O O O La O Cr Cr O La O O O O La O Cr Cr O La O O O O La O Cr Cr O La O O O O La O Cr Cr O La O O O O Sr O Ru Ru O Sr O O O O Sr O Ru Ru O Sr O O O O Sr O Ru Ru O Sr O O O O Sr O Ru Ru O Sr O O O O Sr O Ru Ru O Sr O O", "substrate_atoms": 70, "positions_from_the_learned_potential_A": [[1.98, 0.02, 6.53], [3.78, 3.85, 6.57], [2.88, 5.9, 7.56], [0.19, 1.94, 7.51], [5.34, 3.88, 7.59], [0.36, 0.04, 7.51], [5.3, 5.97, 7.48], [2.79, 2.01, 7.6], [1.26, 7.55, 9.13], [1.5, 4.11, 8.55], [4.06, 0.25, 8.9], [4.35, 3.71, 9.22], [0.02, 5.82, 10.23], [2.39, 1.99, 10.26], [2.77, 3.88, 10.33], [2.74, 0.04, 10.32], [3.07, 5.81, 10.31], [5.48, 1.87, 10.37], [1.3, 7.46, 11.67], [1.24, 4.16, 11.52], [4.0, 0.29, 11.83], [4.0, 3.58, 11.83], [2.73, 5.8, 12.95], [0.38, 1.94, 13.02], [0.0, 3.87, 13.06], [0.0, 0.0, 13.06], [5.13, 5.8, 13.11], [2.78, 1.94, 13.17], [1.51, 7.45, 14.3], [1.51, 4.16, 14.3], [4.27, 0.29, 14.56], [4.27, 3.58, 14.56], [0.03, 5.8, 15.69], [2.37, 1.94, 15.76], [2.76, 3.87, 15.8], [2.76, 0.0, 15.8], [3.14, 5.8, 15.84], [5.49, 1.94, 15.91], [1.25, 7.45, 17.03], [1.25, 4.16, 17.03], [4.0, 0.29, 17.3], [4.0, 3.58, 17.3], [2.73, 5.8, 18.42], [0.38, 1.94, 18.49], [0.0, 3.87, 18.53], [0.0, 0.0, 18.53], [5.13, 5.8, 18.58], [2.78, 1.94, 18.64], [1.5, 7.46, 19.77], [1.51, 4.15, 19.76], [4.26, 0.28, 20.01], [4.26, 3.59, 20.03], [0.03, 5.81, 21.19], [2.39, 1.93, 21.21], [2.75, 3.87, 21.27], [2.76, 0.0, 21.26], [3.13, 5.8, 21.31], [5.49, 1.94, 21.39], [1.27, 7.47, 22.52], [1.24, 4.13, 22.5], [4.03, 0.27, 22.74], [4.0, 3.59, 22.78], [2.75, 5.81, 23.9], [0.35, 1.93, 23.93], [5.51, 3.86, 24.01], [5.51, 7.73, 24.01], [5.17, 5.8, 23.98], [2.79, 1.92, 24.13], [1.57, 4.09, 25.17], [4.22, 0.26, 25.46], [3.97, 0.2, 39.55], [1.21, 4.07, 39.23], [5.49, 1.91, 38.11], [3.05, 5.78, 38.01], [2.75, 7.71, 37.99], [2.75, 3.84, 37.99], [2.44, 1.91, 37.97], [0.01, 5.78, 37.86], [4.29, 3.62, 36.75], [4.29, 0.2, 36.75], [1.53, 4.07, 36.42], [1.53, 7.49, 36.42], [2.77, 1.91, 35.31], [5.2, 5.78, 35.21], [5.5, 7.71, 35.19], [5.5, 3.84, 35.19], [0.3, 1.91, 35.17], [2.73, 5.78, 35.06], [3.97, 3.62, 33.95], [3.97, 0.2, 33.95], [1.21, 4.07, 33.62], [1.21, 7.49, 33.62], [5.49, 1.91, 32.51], [3.05, 5.78, 32.41], [2.75, 7.71, 32.39], [2.75, 3.84, 32.39], [2.44, 1.91, 32.37], [0.01, 5.78, 32.26], [4.29, 3.62, 31.15], [4.29, 0.2, 31.15], [1.53, 4.07, 30.82], [1.53, 7.49, 30.82], [2.77, 1.91, 29.71], [5.2, 5.78, 29.6], [5.5, 7.71, 29.58], [5.5, 3.84, 29.58], [0.3, 1.91, 29.56], [2.73, 5.78, 29.46], [3.97, 3.62, 28.35], [3.97, 0.2, 28.35], [1.21, 4.07, 28.02], [1.21, 7.49, 28.02], [5.49, 1.91, 26.91], [3.05, 5.78, 26.8], [2.75, 7.71, 26.78], [2.75, 3.84, 26.78], [2.44, 1.91, 26.76], [0.01, 5.78, 26.66], [4.29, 3.62, 25.54], [1.53, 7.49, 25.22]], "relaxed_positions_A": [[1.98, 0.02, 6.53], [3.78, 3.85, 6.57], [2.88, 5.9, 7.56], [0.19, 1.94, 7.51], [5.34, 3.88, 7.59], [0.36, 0.04, 7.51], [5.3, 5.97, 7.48], [2.79, 2.01, 7.6], [1.26, 7.55, 9.13], [1.5, 4.11, 8.55], [4.06, 0.25, 8.9], [4.35, 3.71, 9.22], [0.02, 5.82, 10.23], [2.39, 1.99, 10.26], [2.77, 3.88, 10.33], [2.74, 0.04, 10.32], [3.07, 5.81, 10.31], [5.48, 1.87, 10.37], [1.3, 7.46, 11.67], [1.24, 4.16, 11.52], [4.0, 0.29, 11.83], [4.0, 3.58, 11.83], [2.73, 5.8, 12.95], [0.38, 1.94, 13.02], [0.0, 3.87, 13.06], [0.0, 0.0, 13.06], [5.13, 5.8, 13.11], [2.78, 1.94, 13.17], [1.51, 7.45, 14.3], [1.51, 4.16, 14.3], [4.27, 0.29, 14.56], [4.27, 3.58, 14.56], [0.03, 5.8, 15.69], [2.37, 1.94, 15.76], [2.76, 3.87, 15.8], [2.76, 0.0, 15.8], [3.14, 5.8, 15.84], [5.49, 1.94, 15.91], [1.25, 7.45, 17.03], [1.25, 4.16, 17.03], [4.0, 0.29, 17.3], [4.0, 3.58, 17.3], [2.73, 5.8, 18.42], [0.38, 1.94, 18.49], [0.0, 3.87, 18.53], [0.0, 0.0, 18.53], [5.13, 5.8, 18.58], [2.78, 1.94, 18.64], [1.5, 7.46, 19.77], [1.51, 4.14, 19.77], [4.26, 0.27, 20.03], [4.27, 3.59, 20.03], [0.02, 5.8, 21.17], [2.4, 1.93, 21.23], [2.76, 3.87, 21.26], [2.76, -0.0, 21.26], [3.12, 5.8, 21.31], [5.49, 1.93, 21.37], [1.25, 7.48, 22.51], [1.25, 4.12, 22.49], [4.02, 0.27, 22.75], [4.0, 3.6, 22.76], [2.75, 5.8, 23.88], [0.35, 1.93, 23.93], [5.51, 3.86, 23.99], [5.51, 7.73, 24.0], [5.17, 5.8, 23.97], [2.77, 1.93, 24.09], [1.57, 4.11, 25.18], [4.22, 0.23, 25.47], [3.96, 0.2, 39.52], [1.21, 4.07, 39.19], [5.48, 1.91, 38.08], [3.05, 5.78, 37.98], [2.75, 7.72, 37.95], [2.75, 3.85, 37.95], [2.44, 1.91, 37.93], [0.01, 5.78, 37.83], [4.28, 3.63, 36.72], [4.28, 0.2, 36.72], [1.53, 4.07, 36.39], [1.53, 7.5, 36.39], [2.76, 1.91, 35.28], [5.2, 5.78, 35.17], [5.5, 7.72, 35.15], [5.5, 3.85, 35.15], [0.29, 1.91, 35.13], [2.73, 5.78, 35.03], [3.96, 3.63, 33.92], [3.96, 0.2, 33.92], [1.21, 4.07, 33.59], [1.21, 7.5, 33.59], [5.48, 1.91, 32.48], [3.05, 5.78, 32.37], [2.75, 7.72, 32.35], [2.75, 3.85, 32.35], [2.44, 1.91, 32.33], [0.01, 5.78, 32.23], [4.29, 3.62, 31.12], [4.29, 0.21, 31.12], [1.54, 4.07, 30.78], [1.54, 7.49, 30.79], [2.78, 1.91, 29.72], [5.19, 5.79, 29.58], [5.5, 7.72, 29.55], [5.5, 3.85, 29.55], [0.3, 1.92, 29.52], [2.72, 5.79, 29.43], [3.96, 3.61, 28.32], [3.97, 0.23, 28.31], [1.2, 4.09, 28.0], [1.21, 7.48, 28.0], [5.46, 1.91, 26.87], [3.07, 5.79, 26.76], [2.75, 7.72, 26.78], [2.75, 3.86, 26.79], [2.42, 1.92, 26.68], [0.02, 5.79, 26.58], [4.24, 3.59, 25.49], [1.54, 7.49, 25.2]], "largest_force_eV_per_A": 0.015}, "notes_on_the_results": {"warnings": ["LaCrO₃'s bare levels, and so the dipole, are those of its partly filled plane, and may be far from a real surface's. So may the line-up, where the crystals hardly bond."]}, "run_times": ["structure search with the learned potential PET-MAD and D3 (120 atoms): 574 s on 16 vCPUs (AMD EPYC).", "r²SCAN+rVV10 potentials and edges of a bulk crystal in our DFT code (20 atoms): 41 s on 16 vCPUs (Intel Xeon).", "HSE06 band edges of a bulk crystal in our DFT code (20 atoms): 23 s on 16 vCPUs (AMD EPYC).", "r²SCAN+rVV10 relaxation of a slab in our DFT code, 7 runs (50 to 120 atoms): 301 to 1,689 s each on 16 vCPUs (AMD EPYC, Intel Xeon).", "r²SCAN+rVV10 single point of a slab in our DFT code, 3 runs (120 atoms): 347 to 475 s each on 60 vCPUs (Intel Xeon).", "r²SCAN+rVV10 single point of a slab in our DFT code, 4 runs (50 to 70 atoms): 107 to 174 s each on 16 vCPUs (AMD EPYC)."]}